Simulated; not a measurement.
{"material": "Pnma Ca₂Ge(011) on Pm-3m LaAlO₃(110)", "family": "junctions of semiconductors and insulators", "design": {"substrate": "LaAlO3 Pm-3m", "film": "Ca2Ge", "fit": 1}, "method": "One abrupt interface between two stoichiometric slabs in vacuum, at 0 K, with the film strained to the substrate. Indices are on the axes of each space group's standard setting. Each crystal was relaxed beforehand in r²SCAN+rVV10 in VASP. The learned potential PET-MAD ranked its faces and endings, and with D3 chose the arrangement, and but for magnetic metals and some other magnets set the film's thinning and inner displacements and each slab's far face, which DFT holds as they are. r²SCAN+rVV10 in our DFT code (PAW, 480 eV, dipole correction) relaxed up to 6 Å on each side of the interface, and the same atoms of each slab alone, for up to three pairs of endings. The values are those of the pair with the highest work of separation less the cost of its two cuts, which is the potential's less what the bare slabs gain in DFT. Band edges are those of the unstrained bulk crystals in HSE06, plus any spin–orbit shift from r²SCAN in VASP, lined up by the atoms' potentials in each slab's middle, and followed to the interface along any field there.", "check_against_measurements": {"summary": "The valence offsets were compared with published measurements on 103 pairs, whatever face was measured, and the conduction offsets on 40, many of them derived from measured gaps. They were 0.91 and 0.93 eV off (root mean square). Half of the valence offsets were within 0.38 eV, but 19 missed by over 1 eV, and the worst by 3.9 eV. Sorted afterwards, those with a face that is said to be made neutral by a partly filled plane, or with a warning of a field, did no better than predicting no change, and those with a gap of over 6 eV were about 1.2 eV off. The work and the dipole are unchecked. About a fifth of the library was added after this comparison: most of its magnets, ordered alloys and semimetals, every crystal of over 24 atoms, and those with Pr, Nd or a noble gas.", "properties": {"valence offset": {"bar": "missed, with a mean error in a change of 0.92 eV, against a bar of 0.35 and 1.76 for predicting no change", "least_change_taken_as_resolved": "0.95 eV"}, "conduction offset": {"bar": "missed, with a mean error in a change of 0.70 eV, against a bar of 0.35 and 1.42 for predicting no change", "least_change_taken_as_resolved": "0.95 eV"}}}, "warnings": ["Nothing tests how far the two crystals would react in time, or whether this interface could be grown. Other faces, endings or oxygen contents can give very different values."], "caution": "Some of these results are doubtful; see the notes after them.", "substrate": {"formula": "LaAlO3", "space_group": "Pm-3m", "lattice_lengths_A": [3.775, 3.775, 3.775], "face": "(110)", "cells_in_the_ending": 1, "outer_planes_before_relaxing": "O, LaAlO at 1.3 Å, O₂ at 2.7 Å (the cut goes through a plane of O₂, and leaves it partly filled, with O)", "on_the_relaxed_bare_face": "each element's outermost atom lies at a depth of 0.0 Å for O, 0.9 Å for La and 1.1 Å for Al", "hse06_gap_eV": 4.87, "r2scan_rvv10_gap_without_spin_orbit_coupling_eV": 4.0, "spin_orbit_coupling_included": true, "bare_ionisation_energy_eV": 7.39, "bare_electron_affinity_eV": 2.52}, "film": {"formula": "Ca2Ge", "space_group": "Pnma", "lattice_lengths_A": [7.615, 4.823, 8.999], "face": "(011)", "cells_in_the_ending": 1, "outer_planes_before_relaxing": "Ca₂, Ca₂Ge₂ at 1.1 Å, Ca₂Ge₂ at 2.5 Å", "on_the_relaxed_bare_face": "each element's outermost atom lies at a depth of 0.0 Å for Ca and 1.0 Å for Ge", "note": "The lattice lengths are the unstrained crystal's, and the bare levels the strained film's.", "hse06_gap_eV": 0.69, "r2scan_rvv10_gap_without_spin_orbit_coupling_eV": 0.56, "spin_orbit_coupling_included": true, "bare_ionisation_energy_eV": 2.59, "bare_electron_affinity_eV": 1.89}, "fit": "1 cell of Ca₂Ge(011) on 4 of LaAlO₃(110), with [100] along [001], in 80.6 Å² and 212 atoms; the film is strained by +4.6% and −0.9% in the plane and −1.2% along its normal", "values": {"valence_offset_eV": 4.6, "conduction_offset_eV": 0.42, "work_of_separation_J_per_m2": 1.09, "shortest_distance_across_A": 2.34, "interface_dipole_eV": -0.21, "alignment": "staggered (type II), with the lower conduction edge in LaAlO₃ and the higher valence edge in Ca₂Ge"}, "standard_errors": {}, "definitions": {"valence_offset_eV": "The film's valence edge less the substrate's.", "conduction_offset_eV": "The film's conduction edge less the substrate's.", "work_of_separation_J_per_m2": "The energy to part the interface into two relaxed slabs, with the film still strained.", "shortest_distance_across_A": "The shortest distance between an atom of the substrate and one of the film.", "interface_dipole_eV": "How far joining raises the film's levels against the substrate's, from where a common vacuum level puts them."}, "search": ["the learned potential PET-MAD, with D3's dispersion, relaxed 32 placings, and has a work of separation of 1.34 J/m² for this one", "LaAlO₃ ends, before relaxing and in one cell of its face, in O, LaAlO at 1.3 Å, O₂ at 2.7 Å (the cut goes through a plane of O₂, and leaves it partly filled, with O)", "Ca₂Ge ends, before relaxing and in one cell of its face, in Ca₂, Ca₂Ge₂ at 1.1 Å, Ca₂Ge₂ at 2.5 Å"], "other_endings": [], "bonding": "shortest distance across 2.34 Å (Ca–O, the film's atom first); contacts within 1.17 times their covalent radii and 0.7 Å of both atoms' shortest: Ca–O 9.9 per nm² at 2.34–2.80 Å, Ge–La 2.5 per nm² at 3.58–3.59 Å", "structure": {"cell_A": [[7.55, 0.0, 0.0], [0.0, 10.677, 0.0], [0.0, 0.0, 57.6]], "symbols": "O La Al O O O La Al O O O La Al O O O La Al O O O La Al O O O La Al O O O La Al O O O La Al O O O La Al O O O La Al O O O La Al O O O La Al O O O La Al O O O La Al O O O La Al O O O La Al O O O La Al O O O La Al O O O La Al O O O La Al O O O La Al O O O La Al O O O La Al O O O La Al O O O La Al O O O La Al O O O La Al O O O La Al O O Ca Ca Ca Ca Ge Ge Ge Ge Ca Ca Ca Ca Ca Ca Ca Ca Ge Ge Ge Ge Ca Ca Ca Ca Ca Ca Ca Ca Ge Ge Ge Ge Ca Ca Ca Ca Ca Ca Ca Ca Ge Ge Ge Ge Ca Ca Ca Ca Ca Ca Ca Ca Ge Ge Ge Ge Ca Ca Ca Ca Ca Ca Ca Ca Ge Ge Ge Ge Ca Ca Ca Ca", "substrate_atoms": 140, "positions_from_the_learned_potential_A": [[1.89, 4.32, 7.02], [0.0, 5.28, 7.99], [1.89, 2.82, 8.09], [0.0, 2.53, 7.92], [1.89, 1.28, 9.23], [1.89, 3.9, 9.55], [7.55, 2.65, 10.73], [1.89, 5.34, 10.7], [0.0, 5.36, 10.71], [1.89, 4.06, 12.11], [1.89, 1.38, 12.0], [0.0, 0.0, 13.38], [1.89, 2.67, 13.38], [0.0, 2.67, 13.38], [1.89, 1.33, 14.72], [1.89, 4.0, 14.72], [0.0, 2.67, 16.05], [1.89, 0.0, 16.05], [0.0, 0.0, 16.05], [1.89, 4.0, 17.38], [1.89, 1.33, 17.38], [0.0, 0.0, 18.72], [1.89, 2.67, 18.72], [0.0, 2.67, 18.72], [1.88, 1.36, 20.12], [1.88, 4.01, 20.07], [0.02, 2.65, 21.32], [1.88, 0.01, 21.44], [7.55, 10.66, 21.45], [1.82, 3.96, 22.68], [1.87, 1.28, 22.88], [7.47, 10.55, 24.21], [1.88, 2.8, 24.04], [0.06, 2.46, 24.3], [1.8, 4.28, 25.3], [1.89, 9.66, 7.02], [0.0, 10.61, 7.99], [1.89, 8.16, 8.09], [0.0, 7.87, 7.92], [1.89, 6.62, 9.23], [1.89, 9.23, 9.55], [7.55, 7.99, 10.73], [1.89, 0.0, 10.7], [0.0, 0.02, 10.71], [1.89, 9.4, 12.11], [1.89, 6.72, 12.0], [0.0, 5.34, 13.38], [1.89, 8.01, 13.38], [0.0, 8.01, 13.38], [1.89, 6.67, 14.72], [1.89, 9.34, 14.72], [0.0, 8.01, 16.05], [1.89, 5.34, 16.05], [0.0, 5.34, 16.05], [1.89, 9.34, 17.38], [1.89, 6.67, 17.38], [0.0, 5.34, 18.72], [1.89, 8.01, 18.72], [0.0, 8.01, 18.72], [1.9, 6.7, 20.12], [1.89, 9.35, 20.07], [0.02, 8.02, 21.33], [1.89, 5.35, 21.44], [7.54, 5.38, 21.44], [1.96, 9.3, 22.68], [1.91, 6.62, 22.89], [7.53, 5.35, 24.05], [1.9, 8.13, 24.04], [0.03, 7.93, 24.09], [1.98, 9.61, 25.3], [5.66, 4.32, 7.02], [3.78, 5.28, 7.99], [5.66, 2.82, 8.09], [3.78, 2.53, 7.92], [5.66, 1.28, 9.23], [5.66, 3.9, 9.55], [3.77, 2.65, 10.73], [5.66, 5.34, 10.7], [3.78, 5.36, 10.71], [5.66, 4.06, 12.11], [5.66, 1.38, 12.0], [3.77, 0.0, 13.38], [5.66, 2.67, 13.38], [3.77, 2.67, 13.38], [5.66, 1.33, 14.72], [5.66, 4.0, 14.72], [3.77, 2.67, 16.05], [5.66, 0.0, 16.05], [3.77, 0.0, 16.05], [5.66, 4.0, 17.38], [5.66, 1.33, 17.38], [3.77, 0.0, 18.72], [5.66, 2.67, 18.72], [3.77, 2.67, 18.72], [5.68, 1.39, 20.15], [5.67, 4.06, 20.01], [3.75, 2.68, 21.33], [5.67, 10.66, 21.39], [3.78, 0.05, 21.43], [5.71, 3.85, 22.57], [5.7, 1.19, 22.96], [3.8, 0.01, 24.05], [5.67, 2.71, 23.98], [3.74, 2.59, 24.1], [5.77, 4.08, 25.1], [5.66, 9.66, 7.02], [3.78, 10.61, 7.99], [5.66, 8.16, 8.09], [3.78, 7.87, 7.92], [5.66, 6.62, 9.23], [5.66, 9.23, 9.55], [3.77, 7.99, 10.73], [5.66, 0.0, 10.7], [3.78, 0.02, 10.71], [5.66, 9.4, 12.11], [5.66, 6.72, 12.0], [3.77, 5.34, 13.38], [5.66, 8.01, 13.38], [3.77, 8.01, 13.38], [5.66, 6.67, 14.72], [5.66, 9.34, 14.72], [3.77, 8.01, 16.05], [5.66, 5.34, 16.05], [3.77, 5.34, 16.05], [5.66, 9.34, 17.38], [5.66, 6.67, 17.38], [3.77, 5.34, 18.72], [5.66, 8.01, 18.72], [3.77, 8.01, 18.72], [5.65, 6.73, 20.15], [5.66, 9.39, 20.01], [3.75, 7.99, 21.32], [5.66, 5.32, 21.39], [3.78, 5.32, 21.44], [5.61, 9.19, 22.57], [5.63, 6.53, 22.95], [3.86, 5.21, 24.2], [5.66, 8.05, 23.98], [3.72, 7.79, 24.31], [5.56, 9.41, 25.1], [3.21, 9.39, 50.58], [0.57, 4.05, 50.58], [5.09, 1.68, 49.86], [6.24, 7.02, 49.86], [1.72, 6.89, 49.61], [2.06, 1.55, 49.61], [5.42, 9.64, 48.56], [5.91, 4.3, 48.56], [2.97, 4.3, 48.46], [0.82, 9.64, 48.45], [3.73, 7.6, 47.23], [0.06, 2.26, 47.23], [3.61, 0.86, 46.77], [0.18, 6.19, 46.77], [4.95, 4.16, 45.66], [6.38, 9.5, 45.66], [1.89, 9.27, 45.46], [1.9, 3.93, 45.46], [5.67, 1.48, 44.35], [5.66, 6.82, 44.35], [2.61, 6.59, 44.16], [1.18, 1.25, 44.16], [3.92, 9.83, 43.09], [7.42, 4.5, 43.09], [3.64, 3.3, 42.52], [0.14, 8.63, 42.52], [4.95, 6.54, 41.46], [6.38, 1.2, 41.46], [1.89, 0.97, 41.26], [1.9, 6.31, 41.26], [5.67, 3.86, 40.15], [5.66, 9.2, 40.15], [2.61, 8.97, 39.96], [1.18, 3.63, 39.96], [3.92, 1.54, 38.89], [7.42, 6.88, 38.89], [3.64, 5.68, 38.32], [0.14, 0.34, 38.32], [4.95, 8.92, 37.26], [6.38, 3.58, 37.26], [1.89, 3.35, 37.06], [1.9, 8.69, 37.06], [5.67, 6.25, 35.95], [5.66, 0.91, 35.95], [2.61, 0.68, 35.76], [1.18, 6.02, 35.76], [3.92, 3.92, 34.69], [7.42, 9.26, 34.69], [3.64, 8.06, 34.12], [0.14, 2.72, 34.12], [4.95, 0.63, 33.06], [6.38, 5.97, 33.06], [1.89, 5.74, 32.86], [1.9, 0.4, 32.86], [5.67, 8.63, 31.75], [5.66, 3.29, 31.75], [2.62, 3.07, 31.57], [1.17, 8.42, 31.57], [3.94, 6.37, 30.39], [7.4, 1.04, 30.39], [3.84, 10.33, 29.98], [7.49, 4.99, 29.98], [4.62, 2.99, 28.59], [6.72, 8.34, 28.59], [2.08, 8.16, 28.79], [1.71, 2.82, 28.79], [5.86, 0.49, 27.44], [5.49, 5.83, 27.44], [2.17, 5.35, 27.33], [1.61, 0.01, 27.33], [4.08, 8.43, 26.58], [7.26, 3.09, 26.57]], "relaxed_positions_A": [[1.89, 4.32, 7.02], [0.0, 5.28, 7.99], [1.89, 2.82, 8.09], [0.0, 2.53, 7.92], [1.89, 1.28, 9.23], [1.89, 3.9, 9.55], [7.55, 2.65, 10.73], [1.89, 5.34, 10.7], [0.0, 5.36, 10.71], [1.89, 4.06, 12.11], [1.89, 1.38, 12.0], [0.0, 0.0, 13.38], [1.89, 2.67, 13.38], [0.0, 2.67, 13.38], [1.89, 1.33, 14.72], [1.89, 4.0, 14.72], [0.0, 2.67, 16.05], [1.89, 0.0, 16.05], [0.0, 0.0, 16.05], [1.89, 4.0, 17.38], [1.89, 1.33, 17.38], [0.0, 0.0, 18.72], [1.89, 2.67, 18.72], [0.0, 2.67, 18.72], [1.88, 1.36, 20.09], [1.88, 4.03, 20.04], [0.03, 2.62, 21.37], [1.88, 0.01, 21.43], [7.55, 10.66, 21.4], [1.81, 3.96, 22.64], [1.87, 1.31, 22.84], [7.43, 10.58, 24.31], [1.88, 2.83, 24.03], [0.07, 2.46, 24.27], [1.81, 4.31, 25.27], [1.89, 9.66, 7.02], [0.0, 10.61, 7.99], [1.89, 8.16, 8.09], [0.0, 7.87, 7.92], [1.89, 6.62, 9.23], [1.89, 9.23, 9.55], [7.55, 7.99, 10.73], [1.89, 0.0, 10.7], [0.0, 0.02, 10.71], [1.89, 9.4, 12.11], [1.89, 6.72, 12.0], [0.0, 5.34, 13.38], [1.89, 8.01, 13.38], [0.0, 8.01, 13.38], [1.89, 6.67, 14.72], [1.89, 9.34, 14.72], [0.0, 8.01, 16.05], [1.89, 5.34, 16.05], [0.0, 5.34, 16.05], [1.89, 9.34, 17.38], [1.89, 6.67, 17.38], [0.0, 5.34, 18.72], [1.89, 8.01, 18.72], [0.0, 8.01, 18.72], [1.89, 6.69, 20.09], [1.9, 9.37, 20.04], [0.02, 8.01, 21.37], [1.89, 5.35, 21.43], [7.54, 5.4, 21.4], [1.97, 9.29, 22.64], [1.9, 6.65, 22.84], [7.56, 5.38, 24.07], [1.9, 8.17, 24.03], [0.03, 7.96, 24.05], [1.96, 9.65, 25.27], [5.66, 4.32, 7.02], [3.78, 5.28, 7.99], [5.66, 2.82, 8.09], [3.78, 2.53, 7.92], [5.66, 1.28, 9.23], [5.66, 3.9, 9.55], [3.77, 2.65, 10.73], [5.66, 5.34, 10.7], [3.78, 5.36, 10.71], [5.66, 4.06, 12.11], [5.66, 1.38, 12.0], [3.77, 0.0, 13.38], [5.66, 2.67, 13.38], [3.77, 2.67, 13.38], [5.66, 1.33, 14.72], [5.66, 4.0, 14.72], [3.77, 2.67, 16.05], [5.66, 0.0, 16.05], [3.77, 0.0, 16.05], [5.66, 4.0, 17.38], [5.66, 1.33, 17.38], [3.77, 0.0, 18.72], [5.66, 2.67, 18.72], [3.77, 2.67, 18.72], [5.67, 1.41, 20.14], [5.67, 4.09, 19.96], [3.75, 2.67, 21.37], [5.67, 10.65, 21.39], [3.78, 0.06, 21.4], [5.72, 3.81, 22.52], [5.7, 1.19, 22.93], [3.77, 0.04, 24.07], [5.68, 2.71, 23.97], [3.75, 2.62, 24.05], [5.8, 4.1, 25.06], [5.66, 9.66, 7.02], [3.78, 10.61, 7.99], [5.66, 8.16, 8.09], [3.78, 7.87, 7.92], [5.66, 6.62, 9.23], [5.66, 9.23, 9.55], [3.77, 7.99, 10.73], [5.66, 0.0, 10.7], [3.78, 0.02, 10.71], [5.66, 9.4, 12.11], [5.66, 6.72, 12.0], [3.77, 5.34, 13.38], [5.66, 8.01, 13.38], [3.77, 8.01, 13.38], [5.66, 6.67, 14.72], [5.66, 9.34, 14.72], [3.77, 8.01, 16.05], [5.66, 5.34, 16.05], [3.77, 5.34, 16.05], [5.66, 9.34, 17.38], [5.66, 6.67, 17.38], [3.77, 5.34, 18.72], [5.66, 8.01, 18.72], [3.77, 8.01, 18.72], [5.65, 6.75, 20.14], [5.66, 9.43, 19.96], [3.75, 7.96, 21.37], [5.66, 5.31, 21.39], [3.78, 5.32, 21.4], [5.6, 9.15, 22.52], [5.62, 6.52, 22.93], [3.89, 5.24, 24.31], [5.65, 8.05, 23.97], [3.71, 7.8, 24.28], [5.52, 9.44, 25.05], [3.21, 9.45, 50.58], [0.57, 4.11, 50.58], [5.09, 1.74, 49.86], [6.24, 7.08, 49.86], [1.72, 6.94, 49.61], [2.06, 1.6, 49.61], [5.42, 9.7, 48.55], [5.91, 4.36, 48.55], [2.97, 4.35, 48.45], [0.81, 9.69, 48.45], [3.73, 7.65, 47.23], [0.06, 2.31, 47.23], [3.61, 0.91, 46.77], [0.18, 6.25, 46.77], [4.95, 4.21, 45.65], [6.38, 9.55, 45.65], [1.88, 9.32, 45.46], [1.9, 3.98, 45.46], [5.67, 1.54, 44.35], [5.66, 6.87, 44.35], [2.6, 6.64, 44.15], [1.18, 1.31, 44.15], [3.92, 9.89, 43.09], [7.42, 4.55, 43.09], [3.64, 3.35, 42.52], [0.14, 8.69, 42.52], [4.95, 6.6, 41.45], [6.38, 1.26, 41.45], [1.88, 1.03, 41.26], [1.9, 6.37, 41.26], [5.67, 3.92, 40.15], [5.66, 9.26, 40.15], [2.6, 9.03, 39.95], [1.18, 3.69, 39.95], [3.92, 1.6, 38.89], [7.42, 6.93, 38.89], [3.64, 5.74, 38.32], [0.14, 0.4, 38.32], [4.95, 8.98, 37.25], [6.38, 3.64, 37.25], [1.88, 3.41, 37.06], [1.9, 8.75, 37.06], [5.67, 6.3, 35.95], [5.66, 0.96, 35.95], [2.6, 0.73, 35.75], [1.18, 6.07, 35.75], [3.92, 3.98, 34.69], [7.42, 9.32, 34.69], [3.64, 8.12, 34.12], [0.14, 2.78, 34.12], [4.95, 0.69, 33.05], [6.38, 6.02, 33.05], [1.88, 5.79, 32.86], [1.9, 0.45, 32.86], [5.67, 8.68, 31.75], [5.66, 3.34, 31.75], [2.62, 3.11, 31.59], [1.16, 8.45, 31.59], [3.94, 6.4, 30.45], [7.4, 1.06, 30.45], [3.77, 10.37, 30.01], [7.57, 5.03, 30.01], [4.68, 3.02, 28.69], [6.65, 8.36, 28.69], [2.04, 8.1, 28.79], [1.74, 2.76, 28.79], [5.9, 0.51, 27.49], [5.43, 5.85, 27.49], [2.24, 5.31, 27.39], [1.54, -0.03, 27.39], [4.1, 8.43, 26.61], [7.23, 3.1, 26.61]], "largest_force_eV_per_A": 0.023}, "notes_on_the_results": {"warnings": ["LaAlO₃'s bare levels, and so the dipole, are those of its partly filled plane, and may be far from a real surface's. So may the line-up, where the crystals hardly bond."]}, "run_times": ["structure search with the learned potential PET-MAD and D3 (212 atoms): 453 s on 16 vCPUs (AMD EPYC).", "r²SCAN+rVV10 potentials and edges of a bulk crystal in our DFT code, 2 runs (5 to 12 atoms): 4 to 6 s each on 16 vCPUs (AMD EPYC).", "HSE06 band edges of a bulk crystal in our DFT code, 2 runs (5 to 12 atoms): 5 to 10 s each on 16 vCPUs (AMD EPYC).", "r²SCAN+rVV10 relaxation of a slab in our DFT code, 3 runs (72 to 212 atoms): 76 to 867 s each on 16 vCPUs (Intel Xeon).", "r²SCAN+rVV10 single point of a slab in our DFT code, 3 runs (72 to 212 atoms): 63 to 532 s each on 16 vCPUs (Intel Xeon)."]}